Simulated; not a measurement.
{"formula": "Li2ZnH4", "space_group": "Pnma", "property": "effective masses", "method": {"name": "r²SCAN without spin–orbit coupling or phonons, as the bare bands' conductivity masses, averaged over each edge's carriers at 300 K", "program": "The DFT code and BoltzTraP2 26.3.1", "known_error": "In our tests against HSE06 with spin–orbit coupling, r²SCAN's mean masses were 8% off for the electrons of 12 semiconductors and 13% off for the holes of nine, which were mostly too light."}, "notes": ["A carrier's mass is the harmonic mean over directions.", "The distance to the next band is the least at one k-point, among the states within 0.1 eV of the edge.", "Coordinates of k are in the reciprocal axes of the conventional cell.", "The remaining notes are on the crystal's structure and ground state.", "The gap in r²SCAN is typically 20 to 30% too narrow, by our tests."], "values": {"electron_mass_mₑ": 0.45, "electron_masses_by_direction_mₑ": {"along b": 0.37, "along a": 0.39, "along c": 0.7}, "electron_density_of_states_mass_mₑ": 0.72, "effective_density_of_conduction_states_at_300_K_per_cm3": 1.5e+19, "conduction_bottom_at": "near k = (0, 0, 0.44)", "distance_to_the_next_conduction_band_eV": 0.0, "hole_mass_mₑ": 1.4, "hole_masses_by_direction_mₑ": {"along b": 1.4, "along a": 1.4, "along c": 1.5}, "hole_density_of_states_mass_mₑ": 3.8, "effective_density_of_valence_states_at_300_K_per_cm3": 1.9e+20, "valence_top_at": "near k = (0.44, 0.4, 0)", "distance_to_the_next_valence_band_eV": 0.0}, "structure": {"cell": {"a": 9.915, "b": 5.861, "c": 4.588}, "sites": [["Li", "4a", 0, 0, 0], ["Li", "4c", 0.2171, 0.25, 0.491], ["Zn", "4c", 0.4043, 0.25, 0.9261], ["H", "4c", 0.0554, 0.25, 0.7378], ["H", "4c", 0.4065, 0.25, 0.2756], ["H", "8d", 0.1654, 0.5278, 0.2636]], "relaxed_in": "r²SCAN", "starting_structure": "a guess, made by putting other elements into another crystal's structure, and relaxing or resizing it with learned potentials"}, "ground_state": {"method": "r²SCAN", "program": "dft", "energy_above_hull_meV_per_atom": 0, "magnetic_order": "none"}, "run_times": {"this_property": ["r²SCAN single point with band energies, 6 runs (28 atoms, 36 k-points): from 4 s (bands at 42 k-points) to 11 s (bands at 230 k-points) on 16 vCPUs, summing to 42 s.", "r²SCAN single point with band energies (28 atoms, 36 k-points, bands at 2 k-points): 16 s on 4 vCPUs (Intel Xeon).", "BoltzTraP2, band interpolation and Boltzmann transport (28 atoms, 8 bands, 727 irreducible k-points): 22 s on 4 vCPUs (AMD EPYC).", "Together these used 14 vCPU-minutes."]}}